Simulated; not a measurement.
{"material": "C2/m TaAs₂(20-1) on P-3m1 BaMg₂P₂(10-11)", "family": "metals on semiconductors and insulators", "design": {"substrate": "BaMg2P2", "film": "TaAs2", "fit": 1}, "method": "One abrupt interface between two stoichiometric slabs in vacuum, at 0 K, with the film strained to the substrate. Indices are on the axes of each space group's standard setting. Each crystal was relaxed beforehand in r²SCAN+rVV10 in VASP. The learned potential PET-MAD ranked its faces and endings, and with D3 chose the arrangement, and but for magnetic metals and some other magnets set the film's thinning and inner displacements and each slab's far face, which DFT holds as they are. r²SCAN+rVV10 in our DFT code (PAW, 480 eV, dipole correction) relaxed up to 6 Å on each side of the interface, and the same atoms of each slab alone, for up to three pairs of endings. The values are those of the pair with the highest work of separation less the cost of its two cuts, which is the potential's less what the bare slabs gain in DFT. Band edges are those of the unstrained bulk crystals in HSE06, plus any spin–orbit shift from r²SCAN in VASP, lined up by the atoms' potentials in each slab's middle, and followed to the interface along any field there.", "check_against_measurements": {"summary": "The barriers were compared with published measurements on 249 pairs, whatever face was measured and with a pair's two barriers related by its measured gap, and were 0.45 eV off for electrons and 0.53 for holes (root mean square), with the largest misses on wide gaps. Their differences between two substrates under one metal beat predicting none, though for electrons only narrowly without the gaps of over 5 eV, but those between two metals on one substrate didn't: they were 0.44 eV off against 0.38, though 70% of those measured at 0.2 eV or more had the right sign. The works were compared with those of 62 pairs, mostly from liquid drops on ceramics or glass and then raised by 28% (the median by which the solid metals' calculated surface energies exceed their liquids' measured surface tensions), and were 0.76 J/m² too high on average, most of all on nitrides, SiC and diamond, and their differences were worse than predicting none (1.04 against 0.54 J/m²). The dipole is unchecked. Where two metals' barriers were calculated to differ by 0.65 eV or more, the measured difference was typically a third of that, so a ranking of metals is the calculation's, and may not hold in real contacts. The 25 electron barriers that were calculated at 0.6 eV or less, with 1.5 eV or more for holes, were 0.5 eV too low on average. About a fifth of the library was added after this comparison: most of its magnets, ordered alloys and semimetals, every crystal of over 24 atoms, and those with Pr, Nd or a noble gas. Eleven electron barriers with those metals, seven of them Cr's, were then 0.77 eV off, or 0.43 without Cr on BN, which was 2.2 eV too low. Three more were stopped unfinished.", "properties": {"electron barrier": {"bar": "missed, with an error in a change of substrate of 0.63 eV, against a bar of 0.40 and 1.31 for predicting no change", "least_change_taken_as_resolved": "0.65 eV"}, "hole barrier": {"bar": "missed, with an error in a change of substrate of 0.80 eV, against a bar of 0.40 and 1.71 for predicting no change", "least_change_taken_as_resolved": "0.8 eV"}}, "failed": {"a barrier's change between two metals on one substrate": "an error of 0.44 eV, against a bar of 0.40 and 0.38 for predicting no change", "work of separation": "an error in a change of 1.04 J/m², against a bar of 0.45 and 0.54 for predicting no change"}}, "known_limit": "Against measurements of liquid metals on crystals with a gap, this method's works of separation did worse than predicting no change. They are those of ideal, clean faces, and can be many times the measured ones, above all on diamond, SiC and nitrides.", "warnings": ["Nothing tests how far the two crystals would react in time, or whether this interface could be grown. Other faces, endings or oxygen contents can give very different values."], "caution": "Some of these results are doubtful; see the notes after them.", "substrate": {"formula": "BaMg2P2", "space_group": "P-3m1", "lattice_lengths_A": [4.35, 4.35, 7.578], "face": "(10-11)", "cells_in_the_ending": 1, "outer_planes_before_relaxing": "Mg, BaP at 0.9 Å, P at 1.2 Å, Mg at 2.0 Å", "on_the_relaxed_bare_face": "each element's outermost atom lies at a depth of 0.0 Å for Mg, 0.4 Å for P and 0.5 Å for Ba", "hse06_gap_eV": 1.76, "r2scan_rvv10_gap_without_spin_orbit_coupling_eV": 1.44, "spin_orbit_coupling_included": true, "bare_ionisation_energy_eV": 4.0, "bare_electron_affinity_eV": 2.25}, "film": {"formula": "TaAs2", "space_group": "C2/m", "lattice_lengths_A": [9.348, 3.406, 7.78], "face": "(20-1)", "cells_in_the_ending": 1, "outer_planes_before_relaxing": "As₂, Ta at 0.8 Å, Ta at 1.9 Å, As₂ at 2.6 Å", "on_the_relaxed_bare_face": "each element's outermost atom lies at a depth of 0.0 Å for As and 0.9 Å for Ta", "note": "The lattice lengths are the unstrained crystal's, and the bare levels the strained film's.", "bare_work_function_eV": 5.08}, "fit": "3 cells of TaAs₂(20-1) on 2 of BaMg₂P₂(10-11), with [1-32] along [1-210], in 73.6 Å² and 124 atoms; the film is strained by +4.6% and +1.3% in the plane and −1.0% along its normal", "values": {"electron_barrier_eV": 0.94, "hole_barrier_eV": 0.82, "work_of_separation_J_per_m2": 0.88, "shortest_distance_across_A": 2.62, "interface_dipole_eV": 1.9}, "standard_errors": {}, "definitions": {"electron_barrier_eV": "The substrate's conduction edge less the Fermi level.", "hole_barrier_eV": "The Fermi level less the substrate's valence edge.", "work_of_separation_J_per_m2": "The energy to part the interface into two relaxed slabs, with the film still strained.", "shortest_distance_across_A": "The shortest distance between an atom of the substrate and one of the film.", "interface_dipole_eV": "How far joining raises the film's levels against the substrate's, from where a common vacuum level puts them."}, "search": ["the learned potential PET-MAD, with D3's dispersion, relaxed 32 placings, and has a work of separation of 1.04 J/m² for this one", "BaMg₂P₂ ends, before relaxing and in one cell of its face, in Mg, BaP at 0.9 Å, P at 1.2 Å, Mg at 2.0 Å", "TaAs₂ ends, before relaxing and in one cell of its face, in As₂, Ta at 0.8 Å, Ta at 1.9 Å, As₂ at 2.6 Å"], "other_endings": [], "bonding": "shortest distance across 2.62 Å (As–Mg, the film's atom first); contacts within 1.17 times their covalent radii and 0.7 Å of both atoms' shortest: As–Mg 4.1 per nm² at 2.62–2.84 Å, As–Ba 4.1 per nm² at 3.09–3.40 Å, Ta–P 1.4 per nm² at 3.20 Å, Ta–Mg 1.4 per nm² at 3.31 Å, Ta–Ba 1.4 per nm² at 3.60 Å", "structure": {"cell_A": [[-8.7, 0.0, 0.0], [-2.175, -8.463, 0.0], [0.0, 0.0, 50.4]], "symbols": "Mg P Ba P Mg Mg P Ba P Mg Mg P Ba P Mg Mg P Ba P Mg Mg P Ba P Mg Mg P Ba P Mg Mg P Ba P Mg Mg P Ba P Mg Mg P Ba P Mg Mg P Ba P Mg Mg P Ba P Mg Mg P Ba P Mg Mg P Ba P Mg Mg P Ba P Mg As As Ta Ta As As As As Ta Ta As As As As Ta Ta As As As As Ta Ta As As As As Ta Ta As As As As Ta Ta As As As As Ta Ta As As As As Ta Ta As As As As Ta Ta As As", "substrate_atoms": 70, "positions_from_the_learned_potential_A": [[-6.52, -5.28, 7.55], [-4.35, -4.05, 7.95], [-6.52, -1.57, 8.06], [-6.52, -7.64, 8.4], [-4.35, -6.47, 9.22], [-4.35, -3.61, 10.53], [-6.53, -2.36, 11.29], [-6.53, -8.39, 11.54], [-4.35, -5.94, 11.75], [-6.52, -4.71, 12.5], [-6.52, -1.92, 13.92], [-4.35, -0.69, 14.71], [-4.35, -6.71, 14.9], [-6.52, -4.27, 15.08], [-4.35, -3.03, 15.87], [-4.35, -0.25, 17.29], [-4.35, -7.47, 18.08], [-6.52, -5.03, 18.27], [-4.35, -2.59, 18.46], [-6.52, -1.35, 19.24], [-4.35, -7.03, 20.67], [-6.52, -5.79, 21.45], [-4.35, -3.35, 21.64], [-6.52, -0.91, 21.83], [-6.52, -8.14, 22.62], [-6.52, -5.36, 24.04], [-4.35, -4.14, 24.78], [-6.53, -1.66, 24.99], [-6.53, -7.68, 25.25], [-4.32, -6.47, 25.96], [-4.37, -3.59, 27.31], [-6.51, -2.38, 28.04], [-6.55, -8.44, 28.47], [-4.3, -5.9, 28.59], [-6.54, -4.59, 29.25], [-2.17, -5.28, 7.55], [-8.7, -4.05, 7.95], [-2.17, -1.57, 8.06], [-2.17, -7.64, 8.4], [-8.7, -6.47, 9.22], [-8.7, -3.61, 10.53], [-2.18, -2.36, 11.29], [-2.18, -8.39, 11.54], [-8.7, -5.94, 11.75], [-2.17, -4.71, 12.5], [-2.17, -1.92, 13.92], [-8.7, -0.69, 14.71], [-8.7, -6.71, 14.9], [-2.17, -4.27, 15.08], [-8.7, -3.03, 15.87], [-8.7, -0.25, 17.29], [-8.7, -7.47, 18.08], [-2.17, -5.03, 18.27], [-8.7, -2.59, 18.46], [-2.17, -1.35, 19.24], [-8.7, -7.03, 20.67], [-2.17, -5.79, 21.45], [-8.7, -3.35, 21.64], [-2.17, -0.91, 21.83], [-2.17, -8.14, 22.62], [-2.17, -5.36, 24.04], [-8.7, -4.14, 24.81], [-2.18, -1.67, 25.0], [-2.18, -7.7, 25.22], [-8.73, -6.47, 26.02], [-8.67, -3.58, 27.35], [-2.23, -2.41, 28.05], [-0.12, -0.01, 28.53], [-8.72, -5.98, 28.64], [-2.1, -4.68, 29.0], [-2.17, -0.47, 42.85], [-10.11, -6.65, 42.65], [-8.32, -0.74, 42.01], [-8.38, -5.3, 41.0], [-8.83, -7.9, 40.41], [-3.56, -8.32, 40.15], [-8.17, -5.14, 38.28], [-9.43, -8.36, 38.06], [-3.35, -8.16, 37.47], [-7.76, -7.06, 36.4], [-10.39, -6.85, 35.81], [-0.75, -1.63, 35.58], [-7.54, -6.88, 33.75], [-2.24, -7.28, 33.42], [-0.53, -1.45, 32.87], [-9.31, -6.03, 31.69], [-7.39, -0.16, 31.29], [-2.36, -0.56, 31.02], [-8.7, -3.29, 42.85], [-5.76, -1.01, 42.65], [-6.14, -3.56, 42.01], [-6.21, -8.12, 41.0], [-4.48, -2.26, 40.41], [-7.91, -2.68, 40.15], [-6.0, -7.96, 38.28], [-5.08, -2.72, 38.06], [-7.7, -2.51, 37.47], [-3.41, -1.42, 36.4], [-6.04, -1.21, 35.81], [-7.3, -4.44, 35.58], [-3.16, -1.27, 33.76], [-6.62, -1.72, 33.51], [-7.1, -4.29, 32.84], [-4.91, -0.39, 32.0], [-5.33, -2.88, 31.16], [-8.87, -3.38, 30.97], [-6.52, -6.11, 42.85], [-3.58, -3.83, 42.65], [-3.97, -6.38, 42.01], [-1.86, -2.48, 41.0], [-2.31, -5.08, 40.41], [-5.74, -5.5, 40.15], [-1.65, -2.32, 38.28], [-2.9, -5.54, 38.06], [-5.53, -5.33, 37.47], [-1.23, -4.24, 36.4], [-3.86, -4.03, 35.81], [-5.1, -7.25, 35.6], [-9.73, -4.09, 33.65], [-4.44, -4.46, 33.43], [-4.86, -7.08, 32.92], [-2.78, -3.15, 31.81], [-3.32, -5.8, 31.06], [-6.69, -6.38, 31.13]], "relaxed_positions_A": [[-6.52, -5.28, 7.55], [-4.35, -4.05, 7.95], [-6.52, -1.57, 8.06], [-6.52, -7.64, 8.4], [-4.35, -6.47, 9.22], [-4.35, -3.61, 10.53], [-6.53, -2.36, 11.29], [-6.53, -8.39, 11.54], [-4.35, -5.94, 11.75], [-6.52, -4.71, 12.5], [-6.52, -1.92, 13.92], [-4.35, -0.69, 14.71], [-4.35, -6.71, 14.9], [-6.52, -4.27, 15.08], [-4.35, -3.03, 15.87], [-4.35, -0.25, 17.29], [-4.35, -7.47, 18.08], [-6.52, -5.03, 18.27], [-4.35, -2.59, 18.46], [-6.52, -1.35, 19.24], [-4.35, -7.03, 20.67], [-6.52, -5.79, 21.45], [-4.35, -3.35, 21.64], [-6.52, -0.91, 21.83], [-6.52, -8.14, 22.62], [-6.52, -5.36, 24.04], [-4.35, -4.15, 24.8], [-6.53, -1.65, 24.98], [-6.52, -7.68, 25.26], [-4.32, -6.48, 25.96], [-4.38, -3.58, 27.33], [-6.55, -2.37, 27.99], [-6.59, -8.46, 28.5], [-4.31, -5.88, 28.65], [-6.55, -4.55, 29.26], [-2.17, -5.28, 7.55], [-8.7, -4.05, 7.95], [-2.17, -1.57, 8.06], [-2.17, -7.64, 8.4], [-8.7, -6.47, 9.22], [-8.7, -3.61, 10.53], [-2.18, -2.36, 11.29], [-2.18, -8.39, 11.54], [-8.7, -5.94, 11.75], [-2.17, -4.71, 12.5], [-2.17, -1.92, 13.92], [-8.7, -0.69, 14.71], [-8.7, -6.71, 14.9], [-2.17, -4.27, 15.08], [-8.7, -3.03, 15.87], [-8.7, -0.25, 17.29], [-8.7, -7.47, 18.08], [-2.17, -5.03, 18.27], [-8.7, -2.59, 18.46], [-2.17, -1.35, 19.24], [-8.7, -7.03, 20.67], [-2.17, -5.79, 21.45], [-8.7, -3.35, 21.64], [-2.17, -0.91, 21.83], [-2.17, -8.14, 22.62], [-2.17, -5.36, 24.04], [-8.71, -4.14, 24.79], [-2.18, -1.66, 25.01], [-2.18, -7.7, 25.22], [-8.73, -6.47, 26.02], [-8.69, -3.59, 27.32], [-2.24, -2.4, 28.07], [-0.12, -0.0, 28.54], [-8.71, -5.96, 28.63], [-2.08, -4.67, 29.02], [-2.17, -0.48, 42.92], [-10.11, -6.66, 42.73], [-8.32, -0.75, 42.08], [-8.38, -5.31, 41.08], [-8.83, -7.91, 40.49], [-3.56, -8.33, 40.23], [-8.17, -5.15, 38.36], [-9.43, -8.37, 38.14], [-3.35, -8.17, 37.55], [-7.76, -7.08, 36.47], [-10.39, -6.86, 35.88], [-0.77, -1.66, 35.65], [-7.53, -6.86, 33.81], [-2.2, -7.3, 33.48], [-0.52, -1.46, 32.93], [-9.28, -6.06, 31.78], [-7.34, -0.19, 31.25], [-2.33, -0.53, 31.08], [-8.7, -3.3, 42.92], [-5.76, -1.02, 42.73], [-6.14, -3.57, 42.08], [-6.21, -8.13, 41.08], [-4.48, -2.27, 40.49], [-7.91, -2.69, 40.23], [-6.0, -7.97, 38.36], [-5.08, -2.73, 38.14], [-7.7, -2.52, 37.55], [-3.41, -1.43, 36.47], [-6.04, -1.22, 35.88], [-7.31, -4.47, 35.64], [-3.11, -1.25, 33.82], [-6.61, -1.69, 33.55], [-7.09, -4.29, 32.91], [-4.88, -0.37, 32.04], [-5.29, -2.86, 31.17], [-8.84, -3.38, 31.02], [-6.52, -6.12, 42.92], [-3.58, -3.84, 42.73], [-3.97, -6.39, 42.08], [-1.86, -2.49, 41.08], [-2.31, -5.09, 40.49], [-5.74, -5.51, 40.23], [-1.65, -2.33, 38.36], [-2.9, -5.55, 38.14], [-5.53, -5.35, 37.55], [-1.23, -4.25, 36.47], [-3.86, -4.04, 35.88], [-5.11, -7.28, 35.67], [-9.7, -4.09, 33.72], [-4.43, -4.43, 33.49], [-4.85, -7.08, 33.0], [-2.77, -3.11, 31.86], [-3.32, -5.79, 31.11], [-6.66, -6.36, 31.16]], "largest_force_eV_per_A": 0.029}, "notes_on_the_results": {"warnings": ["TaAs₂ has few states at its Fermi level, which its faces, strain or doping can therefore move, and it's calculated without spin–orbit coupling."]}, "run_times": ["structure search with the learned potential PET-MAD and D3 (124 atoms): 174 s on 16 vCPUs (AMD EPYC).", "r²SCAN+rVV10 potentials and edges of a bulk crystal in our DFT code (5 atoms): 4 s on 16 vCPUs (AMD EPYC).", "HSE06 band edges of a bulk crystal in our DFT code (5 atoms): 8 s on 16 vCPUs (AMD EPYC).", "r²SCAN+rVV10 relaxation of a slab in our DFT code, 3 runs (54 to 124 atoms): 31 to 195 s each on 16 vCPUs (AMD EPYC).", "r²SCAN+rVV10 single point of a slab in our DFT code (124 atoms): 424 s on 60 vCPUs (Intel Xeon).", "r²SCAN+rVV10 single point of a slab in our DFT code, 2 runs (54 to 70 atoms): 195 to 209 s each on 16 vCPUs (AMD EPYC)."]}